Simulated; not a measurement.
{"property": "binding of a point defect to a dislocation", "host": "Mo", "host_structure": "bcc", "dislocation": "1/2⟨111⟩ edge dislocation", "burgers_vector": "1/2⟨111⟩, 2.71 Å long", "line": "⟨112⟩", "glide_plane": "{110}", "defect": "Au in place of Mo", "series": ["Substitutes for Mo, and its vacancy, at the 1/2⟨111⟩ edge dislocation in Mo, by defect", "Au in place of Mo at the dislocations of Mo, by dislocation", "Substitutional Au at the 1/2⟨111⟩ edge dislocation in bcc elements, by host"], "definition": "The defect's energy in the perfect crystal less that at its best place found at the core, each over the same cell without it, so that a positive value means attraction. The defect is defined by the atoms added and removed, and may take any shape.", "cell": "A periodic cell of 609 atoms, 7.7 Å long along the line, has two straight dislocations of opposite sign. Each lies 24 Å from the nearest other, and the cell was strained to cancel its mean normal stresses across the line, which leaves shear stresses of up to 0.1 GPa. One dislocation takes the defect.", "method": "Plane-wave PAW DFT in our DFT code, at 0 K, with no vibrations or spin–orbit coupling. Every run has a cutoff of 330 eV (the middle of its fade, and below the program's default for many elements) and Gaussian smearing of 0.25 eV. PBEsol relaxed the structures, at its own lattice. The values in r²SCAN and RPBE are single points on those, scaled to each one's own volume. Each supercell's energy follows our DFT code's search for lower electronic states, magnetic ones included. The reference is a perfect supercell of 216 atoms with the same length along the line. Forces are under 0.02 eV/Å, with the atoms over 11 Å across the line from the defect held, on a 1×1×2 k-mesh that is shifted by a quarter step. Half-shifted meshes of 2×2×8 and 3×3×8 in the two cells, run from the same moments with no new search, change PBEsol's binding by +0.10 eV, which is added to each method's value. They also decide between places within 0.08 eV.", "search": "At the core the learned potential PET-MAD made 48 relaxations, from unlike sites and from random leaps. DFT relaxed 5 structures: the lowest of those and some sites picked for their strain or bonding. The perfect crystal was searched likewise, with 1 in DFT.", "known_errors": "This kind of calculation narrowly missed its check against measurements. r²SCAN gave 9 of 13 bindings within a factor of 1.5 (median error 18%), while H in Al, N in Fe, O in Ta and Ag in Al were 36 to 70% too weak. Differences between like cases had 13 of 16 signs right, but a median error of 53%, where 50% was allowed. That covers only the hosts Al, Fe, Ni, Cu, Ag, Ta and W. In a test with embedded-atom potentials, this cell bound a vacancy 6% more strongly in W and 2% more strongly in Fe than a cell over twice as wide. In 5 DFT repeats, a line at least half as long again changed the binding by 0.015 eV (3%) on average. In 11 random cases, a search twice as wide and from another seed changed none by over 0.03 eV (3%). On nine bindings in Al, Cu, Mo and W, eight of them in smaller cells, r²SCAN in VASP differed by 0.012 eV (2%) on average, and by at most 0.035 eV (9%). On 27 in Al, Nb and Ta it differed by 0.029 eV (4%) on average, and most for Fe, whose moments differed too: by 0.12 eV (14%) in Ta, and by 0.23 eV in Nb, where our DFT code found no binding. In 58 tests of r²SCAN, PBEsol and RPBE on small cells, these settings gave forces within 0.5% of those at 600 eV with the default cores.", "binding_energy_eV": {"PBEsol": 1.05, "r²SCAN": 1.09, "RPBE": 1.08}, "agreement": "All find attraction. They span 0.04 eV, or 4% of their mean size.", "by_place": {"about": "PBEsol's binding at each unlike place that it relaxed, on the relaxations' mesh, plus the finer meshes' change of the best place's binding. So the other rows can be 0.1 eV off.", "columns": ["x from the core's middle (Å)", "y", "the clean site's volume (% over the crystal's)", "nearest atoms", "binding (eV)"], "rows": [[0.3, 1.8, 15.5, "13 Mo at 2.71–3.35 Å", 1.05], [-1.9, -0.5, -2.7, "12 Mo at 2.57–3.17 Å", 0.59], [-4.7, -13.9, 0.0, "14 Mo at 2.78–3.12 Å", -0.04, "between the dislocations"], [-0.2, -2.9, -4.9, "14 Mo at 2.67–3.10 Å", -0.09]]}, "structures_in_PBEsol": {"about": "Of the main states. Atoms are given in Å from the guest, with z along the line, and at the core y normal to {110}. The crystal's nearest neighbours are 2.71 Å apart. A Löwdin charge depends on its basis, and suits only a comparison of the two places.", "clean_core": {"atoms_unlike_the_crystal's_by_common_neighbour_analysis_in_7.67_ang_of_line": {"other": 12}}, "at_the_core": {"ang_from_the_core's_middle": 1.8, "side": "away from the extra half-plane (stretched)", "clean_site's_Voronoi_volume_percent_over_the_crystal's": 15.5, "nearest_atoms": "13 Mo at 2.71–3.35 Å", "ang_off_its_site": 0.1, "host_atoms_that_moved_over_0.3_bonds": 0, "Lowdin_charge_e": 0.52, "moment_added_to_the_cell_muB": 0.0, "atoms": ["Au 0.00 0.00 0.00", "Mo 1.01 2.14 -1.32", "Mo -1.04 2.12 1.35", "Mo 0.39 -2.38 1.31", "Mo -0.48 -2.39 -1.27", "Mo -1.28 -0.09 -2.63", "Mo 1.25 -0.08 2.66", "Mo 1.93 2.09 1.29", "Mo -1.96 2.08 -1.26", "Mo 3.19 0.03 0.06", "Mo -3.23 0.02 -0.04", "Mo 2.00 -2.34 -1.20", "Mo 2.19 0.01 -2.48", "Mo -2.23 0.00 2.50", "Mo -2.09 -2.36 1.24", "Mo 2.85 -2.28 1.35", "Mo -2.93 -2.30 -1.32"]}, "in_the_perfect_crystal": {"nearest_atoms": "14 Mo at 2.78–3.09 Å", "ang_off_its_site": 0.0, "host_atoms_that_moved_over_0.3_bonds": 0, "Lowdin_charge_e": 0.59, "moment_added_to_the_cell_muB": 0.0, "atoms": ["Au 0.00 0.00 0.00", "Mo 0.93 -2.27 -1.31", "Mo 0.93 0.00 2.62", "Mo -0.93 0.01 -2.62", "Mo -0.93 2.27 1.31", "Mo -0.93 -2.27 1.32", "Mo 2.79 0.00 0.01", "Mo -2.79 0.01 -0.01", "Mo 0.92 2.28 -1.31", "Mo 1.78 0.01 -2.50", "Mo -1.79 0.00 2.50", "Mo 1.78 -2.18 1.26", "Mo -1.78 -2.18 -1.26", "Mo 1.78 2.19 1.26", "Mo -1.78 2.19 -1.26"]}}, "run_times": ["PBEsol relaxation of the host alone in the dipole's cell, with a search for lower electronic states, in our DFT code (609 atoms): 185 s on one H200.", "a search of a defect's sites and shapes, with the learned potential PET-MAD, 2 runs (216 to 609 atoms): 107 to 167 s each on 16 vCPUs (AMD EPYC, Intel Xeon).", "PBEsol relaxation of the defect in the dipole's cell, with a search for lower electronic states, in our DFT code, 4 runs (609 atoms): 156 to 178 s each on one H200.", "PBEsol relaxation of the defect in the dipole's cell, with a search for lower electronic states, in our DFT code (609 atoms): 175 s on one H100.", "PBEsol single point of the host alone in the dipole's cell, on a finer mesh, in our DFT code (609 atoms): 98 s on one H100.", "PBEsol single point of the defect in the dipole's cell, on a finer mesh, in our DFT code (609 atoms): 99 s on one H100.", "r²SCAN single point of the defect in the dipole's cell, with a search for lower electronic states, in our DFT code (609 atoms): 336 s on one H200.", "r²SCAN single point of the host alone in the dipole's cell, with a search for lower electronic states, in our DFT code (609 atoms): 339 s on one H100.", "RPBE single point of the defect in the dipole's cell, with a search for lower electronic states, in our DFT code (609 atoms): 148 s on one H200.", "RPBE single point of the host alone in the dipole's cell, with a search for lower electronic states, in our DFT code (609 atoms): 151 s on one H200.", "PBEsol relaxation of the host alone in the perfect supercell, with a search for lower electronic states, in our DFT code (216 atoms): 730 s on 16 vCPUs (AMD EPYC).", "PBEsol relaxation of the defect in the perfect supercell, with a search for lower electronic states, in our DFT code (216 atoms): 1,056 s on 16 vCPUs (Intel Xeon).", "PBEsol single point of the host alone in the perfect supercell, on a finer mesh, in our DFT code (216 atoms): 25 s on one H200.", "PBEsol single point of the defect in the perfect supercell, on a finer mesh, in our DFT code (216 atoms): 26 s on one H200.", "r²SCAN single point of the defect in the perfect supercell, with a search for lower electronic states, in our DFT code (216 atoms): 2,153 s on 16 vCPUs (AMD EPYC).", "r²SCAN single point of the host alone in the perfect supercell, with a search for lower electronic states, in our DFT code (216 atoms): 1,361 s on 16 vCPUs (AMD EPYC).", "RPBE single point of the defect in the perfect supercell, with a search for lower electronic states, in our DFT code (216 atoms): 1,211 s on 16 vCPUs (AMD EPYC).", "RPBE single point of the host alone in the perfect supercell, with a search for lower electronic states, in our DFT code (216 atoms): 723 s on 16 vCPUs (AMD EPYC)."]}